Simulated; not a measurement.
{"series": "Adsorption of the methylsilanes on Si₀.₅Ge₀.₅(100)-(2×1), with one H on each dimer atom", "what_changes": "the number of methyl groups", "about": "These values are gathered from the members' own records, and the series may have further members that aren't given here. A pair of members is compared in the methods that have both. The methods disagree on it if two put it in opposite orders, each by more than any stated margin, and it's otherwise too close to tell if one is within that margin. Signs are counted likewise. A percentage is null where the mean size is within the margin. Agreement between methods doesn't show that they're right.", "quantities": [{"quantity": "adsorption energy, in eV", "methods_and_checks": ["Plane-wave PAW DFT, with one adsorbate in a periodic slab's cell. A learned potential proposed the poses, r²SCAN+rVV10 relaxed the best, and the other functionals took its lowest structure, which they relaxed again on metals and left as it was elsewhere, so another form may be lower in them. Each value is for the lowest structure found in which the adsorbate stays whole, counted from the clean slab and the free adsorbate, and is negative for binding. A member that reacted in every start, or in effect in its lowest structure, is missing. Reactions weren't searched for and no barrier was calculated, so a member with no remark on a lower product may be only metastable too. Members can also differ in their cell, as each one's coverage shows, and unlike surfaces in their slab's thickness and in how fully they're ended."], "members": [{"member": "SiH4", "note": "0.8 per nm²; no bond to the surface; its class is unchecked against measurements", "r²SCAN+rVV10": -0.2, "rev-vdW-DF2": -0.2, "RPBE-D3": -0.2, "HSE06-D3": -0.31, "ωB97M-V": -0.28}, {"member": "SiHMe3", "note": "0.8 per nm²; no bond to the surface; its class is unchecked against measurements", "r²SCAN+rVV10": -0.31, "rev-vdW-DF2": -0.32, "RPBE-D3": -0.33, "HSE06-D3": -0.45, "ωB97M-V": -0.41}, {"member": "SiMe4", "note": "0.8 per nm²; no bond to the surface; its class is unchecked against measurements", "r²SCAN+rVV10": -0.3, "rev-vdW-DF2": -0.3, "RPBE-D3": -0.32, "HSE06-D3": -0.42, "ωB97M-V": -0.38}], "agreement": {"margin": 0.05, "all methods": {"on_each_member's_sign": {"agree": 3, "disagree": 0}, "on_each_pair's_order": {"agree": 2, "disagree": 0, "too_close_to_tell": 1}}, "rev-vdW-DF2 against r²SCAN+rVV10": {"on_each_member's_sign": {"agree": 3, "disagree": 0}, "on_each_pair's_order": {"agree": 2, "disagree": 0, "too_close_to_tell": 1}, "mean_difference": -0.00333, "mean_absolute_difference_as_percent_of_the_mean_size": 1.2, "mean_absolute_difference_in_changes_between_members_as_percent_of_their_mean_size": 9.1}, "RPBE-D3 against r²SCAN+rVV10": {"on_each_member's_sign": {"agree": 3, "disagree": 0}, "on_each_pair's_order": {"agree": 2, "disagree": 0, "too_close_to_tell": 1}, "mean_difference": -0.0133, "mean_absolute_difference_as_percent_of_the_mean_size": 4.9, "mean_absolute_difference_in_changes_between_members_as_percent_of_their_mean_size": 18.2}, "HSE06-D3 against r²SCAN+rVV10": {"on_each_member's_sign": {"agree": 3, "disagree": 0}, "on_each_pair's_order": {"agree": 2, "disagree": 0, "too_close_to_tell": 1}, "mean_difference": -0.123, "mean_absolute_difference_as_percent_of_the_mean_size": 45.7, "mean_absolute_difference_in_changes_between_members_as_percent_of_their_mean_size": 27.3}, "ωB97M-V against r²SCAN+rVV10": {"on_each_member's_sign": {"agree": 3, "disagree": 0}, "on_each_pair's_order": {"agree": 2, "disagree": 0, "too_close_to_tell": 1}, "mean_difference": -0.0867, "mean_absolute_difference_as_percent_of_the_mean_size": 32.1, "mean_absolute_difference_in_changes_between_members_as_percent_of_their_mean_size": 18.2}}}]}